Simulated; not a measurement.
{"property": "structure and energy of a dislocation's core", "host": "ZnO", "host_structure": "wurtzite", "dislocation": "Frank–Shockley partial", "burgers_vector": "1/6⟨2-203⟩, 3.21 Å long", "line": "⟨11-20⟩", "fault_plane": "(0001)", "form": "a bonding that a classical potential proposed", "series": "The Frank–Shockley partial by host and by form, and the dislocations of ZnO.", "cell": "A periodic cell of 356 atoms, 6.5 Å long along the line, has two straight dislocations of opposite sign, joined by a ribbon of I1 stacking fault. Each lies 13 Å from the nearest other, and the cell was strained to cancel its mean normal stresses across the line, which leaves shear stresses of up to 0.8 GPa. The two cores are chemically unlike, and can carry opposite charges, which shifts each one's electrostatic potential.", "method": "Plane-wave PAW DFT, at 0 K, with no vibrations or spin–orbit coupling. Every run has a cutoff of 330 eV (the middle of its fade, and below the program's default for many elements) and Gaussian smearing of 0.01 eV. r²SCAN relaxed the structures, at its own lattice. The values in HSE06 and a dielectric-dependent r²SCAN hybrid (23.0% exact exchange, which is 1/ε∞ in r²SCAN) are single points on those. Each supercell's energy follows the DFT code's search for lower electronic states, magnetic ones included. Forces are under 0.005 eV/Å on a 1×1×2 k-mesh that is shifted by a quarter step. The final energies and bands are on Γ-centred meshes, of 1×1×6 in r²SCAN, and 1×1×4 in HSE06 and the dielectric-dependent r²SCAN hybrid.", "search": "Classical potentials, fitted to other crystals of this sort or to this one, relaxed 4064 starts from elasticity, some after heating. DFT relaxed 4 of their low or well-known forms. The learned potential PET-MAD then relaxed 320 random leaps from the lowest, and DFT relaxed 2 of its other forms. Only neutral, stoichiometric cells of this period were tried.", "definition": "Energies are for each Å of one dislocation, as the mean of the two. The excess is over the same atoms in the perfect crystal, and depends on this cell. The core's energy is that less the array's anisotropic elastic energy and the fault's, such that a lone dipole of width d along x has 2 E_core + 2 K ln(d/b) + γd. So it depends on the choice of b as the core's radius. The excess volume is the cell's over the crystal's for the same atoms, at the crystal's length along the line. Forms are compared by the core's energy, with r²SCAN's elastic and fault energies in every method.", "known_errors": "This kind of calculation missed its check against measurements. Only 4 of 11 HSE06 level depths were within a factor of 1.5 (median error 61%), and those of partials in CdTe, ZnSe and GaN, which charge each other in these cells, were 680–850% too deep. r²SCAN matched 9 of 11 imaged forms, no better than guessing, missing AlN's edge and GaN's mixed core. Two spacings in CdTe were 1% and 11% too wide. Energies and bond lengths are unchecked. For the lowest forms of 12 partials and Lomer dislocations, a cell with 1.8 times the atoms changed the core's energy by 0.005 eV/Å (2%) on average, and the array's HSE06 gap by 0.05 eV (5%). Split and metallic cores can change several times as much. In 19 random cases, twice as many leaps from another seed found a lower form twice, by up to 0.015 eV/Å (4%), and once missed the first search's, by 0.07 eV/Å (12%). In 58 tests of r²SCAN, PBEsol and RPBE on small cells, these settings gave forces within 0.5% of those at 600 eV with the default cores.", "excess_energy_eV_per_ang": {"r²SCAN": 1.144, "HSE06": 1.226, "dielectric-dependent r²SCAN hybrid": 1.251}, "agreement": "They span 0.107 eV/Å, or 9% of their mean size.", "in_r²SCAN": {"core_energy_eV_per_ang": 0.819, "elastic_energy_eV_per_ang": 0.303, "prefactor_K_eV_per_ang": 0.358, "fault_energy_mJ_per_m2": 34, "excess_volume_ang3_per_ang": -0.2, "crystal": {"lattice_ang": {"a": 3.235, "c": 5.211}, "stiffness_GPa": {"C11": 211, "C12": 129, "C13": 113, "C33": 221, "C44": 38}}}, "forms": {"energy_over_r²SCAN's_lowest_form_eV_per_ang": {"a bonding that a classical potential proposed": {"r²SCAN": 0.0, "HSE06": 0.0, "dielectric-dependent r²SCAN hybrid": 0.0}, "O core: a bonding that a classical potential proposed, split or spread over 6 Å; Zn core: a bonding that a classical potential proposed": {"r²SCAN": 0.008, "HSE06": 0.006, "dielectric-dependent r²SCAN hybrid": 0.006}}, "agreement": "No method puts another form more than 0.005 eV/Å below r²SCAN's lowest.", "starts_that_gave_no_form_of_their_own": {"5/7 ring, with every atom fourfold": "It became like the form: O core: a bonding that a classical potential proposed, split or spread over 6 Å; Zn core: a bonding that a classical potential proposed."}}, "Kohn_Sham_levels": {"about": "In eV above the perfect crystal's valence edge, as the potential at the atoms farthest from the cores places it, and at the mesh's k-points. They include the shifts from the array's strain and its fault. Where has_gap is false, bands overlap or are partly filled. bands has up to four filled and four empty ones that reach into the gap (in a magnetic cell each is one spin's), each as its lowest and highest level, its filling, and at its end nearest mid-gap its shares within 2.3 bonds of the O core and the Zn core (where an even spread gives 0.11).", "r²SCAN": {"crystal's_gap": 1.26, "highest_filled_level": 0.87, "lowest_empty_level": 1.09, "has_gap": true}, "HSE06": {"crystal's_gap": 2.54, "highest_filled_level": 1.01, "lowest_empty_level": 2.27, "has_gap": true, "bands": [[0.52, 0.8, 1.0, 0.95, 0.0], [0.52, 0.94, 1.0, 0.88, 0.0], [0.97, 0.98, 1.0, 0.98, 0.0], [0.98, 1.01, 1.0, 0.96, 0.0], [2.27, 3.89, 0.0, 0.02, 0.39]]}, "dielectric-dependent r²SCAN hybrid": {"crystal's_gap": 3.36, "highest_filled_level": 1.05, "lowest_empty_level": 3.07, "has_gap": true}}, "structure_in_r²SCAN": {"about": "z is along the line, and y normal to (0001). The atoms nearest to a core are given as element, x, y and z in Å from its middle, and Löwdin charge in e (less the cell's mean). Atoms count as bonded within 1.2 times the crystal's bond, and like ones that share no unlike neighbour within 1.22 times their covalent radii's sum and 1.4 bonds (1.5 if both lack a neighbour). A core is named after the element of most of its oddly bonded atoms.", "cell_ang": [[17.73, -19.4, 0.0], [15.75, 19.4, 0.0], [0.0, 0.0, 6.47]], "O core": {"period_ang": 3.24, "in_6.47_ang_of_line": {"rings_of_3_4_5_or_7_atoms": {}, "atoms_without_their_four_usual_neighbours": {"O bonded to 3 Zn": 4}}, "shortest_and_longest_bonds_ang": {"Zn–O": [1.86, 2.13]}, "least_and_greatest_bond_angle_deg": [83, 136], "least_and_greatest_Voronoi_volume_percent_over_the_crystal's": [-8.2, 13.6], "electron's_potential_energy_around_it_over_the_far_atoms'_eV": 0.44, "atoms": ["O -0.70 -0.58 3.24 -1.36", "O -0.70 -0.58 0.00 -1.36", "Zn -1.19 0.21 1.62 1.37", "Zn -1.19 0.21 4.86 1.37", "O 1.12 1.71 0.00 -1.36", "O 1.12 1.72 3.24 -1.36", "Zn 0.49 -2.03 3.24 1.36", "Zn 0.49 -2.03 0.00 1.36", "Zn -0.57 2.54 0.00 1.36", "Zn -0.57 2.54 3.24 1.36", "O -1.57 2.12 1.62 -1.37", "O -1.57 2.12 4.85 -1.37", "Zn 2.03 1.85 4.85 1.36", "Zn 2.03 1.86 1.62 1.36", "O -0.31 -2.90 1.62 -1.36", "O -0.31 -2.90 4.85 -1.36", "Zn -2.20 -2.29 4.85 1.36", "Zn -2.20 -2.29 1.62 1.36", "O -3.14 -0.54 1.62 -1.36", "O -3.14 -0.54 4.85 -1.36", "O 2.48 -2.14 0.00 -1.33", "O 2.48 -2.14 3.24 -1.33", "Zn 3.35 -1.29 4.85 1.35", "Zn 3.35 -1.29 1.62 1.35"]}, "Zn core": {"period_ang": 3.24, "in_6.47_ang_of_line": {"rings_of_3_4_5_or_7_atoms": {"5": 4, "7": 4}, "atoms_without_their_four_usual_neighbours": {"Zn bonded to 3 O and 1 Zn": 4}}, "shortest_and_longest_bonds_ang": {"Zn–O": [1.87, 2.17], "Zn–Zn": [2.85, 2.85]}, "least_and_greatest_bond_angle_deg": [77, 131], "least_and_greatest_Voronoi_volume_percent_over_the_crystal's": [-8.5, 14.9], "electron's_potential_energy_around_it_over_the_far_atoms'_eV": -0.48, "atoms": ["Zn -0.46 -0.87 1.62 1.32", "Zn -0.46 -0.87 4.85 1.32", "O -1.43 -0.71 3.24 -1.34", "O -1.43 -0.71 0.00 -1.34", "O 1.59 0.94 3.24 -1.35", "O 1.59 0.94 0.00 -1.35", "Zn 0.94 1.61 1.62 1.32", "Zn 0.94 1.61 4.85 1.32", "O 1.34 -1.41 4.85 -1.37", "O 1.34 -1.41 1.62 -1.37", "Zn 2.29 -0.91 0.00 1.37", "Zn 2.29 -0.91 3.24 1.37", "Zn -3.09 0.45 3.24 1.35", "Zn -3.09 0.45 0.00 1.35", "O 0.07 3.27 4.85 -1.35", "O 0.07 3.27 1.62 -1.35", "Zn -1.61 -2.87 3.24 1.34", "Zn -1.61 -2.87 0.00 1.34", "O -0.67 -3.43 4.85 -1.36", "O -0.67 -3.43 1.62 -1.36", "Zn 1.32 -3.38 1.62 1.36", "Zn 1.32 -3.38 4.85 1.36", "O -2.76 2.47 3.24 -1.33", "O -2.76 2.47 0.00 -1.33"]}}, "run_times": ["r²SCAN relaxations of a clean dipole's atoms and cell, in the DFT code, 7 runs (356 to 360 atoms): 921 to 6,544 s each on 16 vCPUs (AMD EPYC).", "r²SCAN single point of a clean dipole, with a search for lower electronic states, in the DFT code (356 atoms): 23 s on one H200.", "HSE06 single point of a clean dipole, with a search for lower electronic states, in the DFT code (356 atoms): 51 s on one H200.", "dielectric-dependent r²SCAN hybrid single point of a clean dipole, with a search for lower electronic states, in the DFT code (356 atoms): 69 s on one H100.", "r²SCAN relaxations of the stacking fault alone, in the DFT code (14 atoms): 51 s on 8 vCPUs (AMD EPYC).", "a search for other forms of the cores, with the learned potential PET-MAD, 2 runs (356 atoms): 452 to 909 s each on 16 vCPUs (AMD EPYC, Intel Xeon).", "r²SCAN single point of the perfect supercell, with a search for lower electronic states, in the DFT code (384 atoms): 18 s on one H100.", "HSE06 single point of the perfect supercell, with a search for lower electronic states, in the DFT code (384 atoms): 41 s on one H200.", "dielectric-dependent r²SCAN hybrid single point of the perfect supercell, with a search for lower electronic states, in the DFT code (384 atoms): 59 s on one H200."]}